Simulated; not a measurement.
{"formula": "MgIr3In2", "space_group": "P4/mmm", "property": "Bader charges", "method": {"name": "r²SCAN, with Bader's analysis of the density", "program": "our DFT code", "known_error": "In our tests on over 100 crystals, our DFT code's and VASP's mean charges of an element differed by 0.01 e in the median, and by about 0.3 e at most, in perchlorates, where our DFT code's match a calculation with all the electrons."}, "notes": ["Sites are numbered by element in the order of the structure's list, and are given only where an element's atoms differ by 0.05 e or more.", "A Bader charge is not an oxidation state: in a salt it's usually smaller, and in an alloy it also counts how the atoms share the space.", "Our own script averages the atoms' charges, and gives any maximum of the density on a bond between two like atoms of a non-metal or metalloid to those atoms.", "Electrons between the atoms, as in an electride, count as an atom's unless the density has a maximum there.", "The values leave out spin–orbit coupling."], "values": {"mean_charges_e": {"Mg": 1.63, "Ir": -1.14, "In": 0.89}, "charges_of_unlike_sites_e": {"Ir1": -0.9, "Ir2": -1.26}, "mean_basin_volumes_Å3": {"Mg": 4.9, "Ir": 21.5, "In": 13.5}}, "structure": {"cell": {"a": 3.188, "c": 9.474}, "sites": [["Mg", "1a", 0, 0, 0], ["Ir", "1d", 0.5, 0.5, 0.5], ["Ir", "2h", 0.5, 0.5, 0.1599], ["In", "2g", 0, 0, 0.3258]], "relaxed_in": "r²SCAN", "starting_structure": "a guess, made by putting other elements into a known structure and scaling its cell"}, "ground_state": {"method": "r²SCAN", "program": "our DFT code", "energy_above_hull_meV_per_atom": 49, "magnetic_order": "none"}, "run_times": {"this_property": ["Our DFT code, r²SCAN single point with Bader charges (6 atoms, 968 k-points): 14 s on 4 vCPUs (AMD EPYC)."]}}